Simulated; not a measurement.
{"formula": "Ca4NiCu", "space_group": "C2/c", "property": "orbital make-up of the electronic states", "method": {"name": "r²SCAN, with Löwdin's projections of the states", "program": "our DFT code", "known_error": "In our tests on 61 crystals, our DFT code and VASP agreed within 0.05 eV on a centre and 1 point on a share nine times in ten, but another choice of orbitals often changes a share by 10 to 60% of itself, and typically moves a centre by 0.1 eV, or by 0.3 for an early metal's d and 0.7 for a metal's p."}, "notes": ["Our DFT code projects the states on free atoms' orbitals, made orthogonal by Löwdin's method, and our own script averages over energy, so counts and shares are approximate.", "A shell's centre is the mean energy of the middle 80% of its filled states, over all its element's atoms, and its marks are the means around their 10% and 90% points. Its count includes its share of the bonds, so a formally empty shell has one too.", "Energies are from the Fermi level, and states are counted down to −12 eV. A shell may have gaps between its marks, so its centre is a mean and needn't be a level. Weight in a distant band can pull a mark far out, and the centre too.", "Densities of states are of both spins, and are converged to about 5%, except beside narrow peaks and in dips. Those at the Fermi level are averaged over about 0.1 eV, so beside a steep edge they take in its tail.", "The empty d shell of Ca is projected on for the shares, and not for the counts.", "The d shell of Ca is wide enough to take in part of the neighbours' states, so its weight at the Fermi level can be too high."], "caution": "Some of these results are doubtful; see the notes after them.", "values": {"filled_shells": {"Ni 3d": {"electrons_per_atom": 9.2, "centre_eV": -1.53, "lower_mark_eV": -1.9, "upper_mark_eV": -1.1}, "Cu 3d": {"electrons_per_atom": 9.9, "centre_eV": -2.91, "lower_mark_eV": -3.0, "upper_mark_eV": -2.8}}, "states_at_the_fermi_level_per_eV_per_atom": 0.57, "mean_states_per_eV_per_atom_in_ranges_from_the_fermi_level": {"−1.5 to 0 eV": 0.89, "−0.3 to 0 eV": 0.56, "0 to 0.3 eV": 0.72, "0 to 1.5 eV": 0.98}, "shares_at_the_fermi_level_percent": {"Ca 3d": 50, "Ni 3d": 8, "Cu 3d": 1, "the rest": 40}, "states_at_the_fermi_level_per_eV_per_atom_of_its_element": {"Ca 3d": 0.43, "Ni 3d": 0.28, "Cu 3d": 0.037}}, "structure": {"cell": {"a": 9.266, "b": 13.597, "c": 6.505, "beta": 124.34}, "sites": [["Ca", "8f", 0.1256, 0.1772, 0.0984], ["Ca", "8f", 0.204, 0.4408, 0.2687], ["Ni", "4e", 0, 0.0017, 0.25], ["Cu", "4e", 0, 0.6349, 0.25]], "relaxed_in": "r²SCAN", "starting_structure": "a guess, made by putting other elements into a known structure and scaling its cell"}, "ground_state": {"method": "r²SCAN", "program": "our DFT code", "energy_above_hull_meV_per_atom": 83, "magnetic_order": "antiferromagnetic", "kind_of_order_is_decided_in_this_method": false}, "notes_on_the_results": {"notes": ["Within 1.5 eV of the Fermi level the density of states, per eV and atom and averaged over about 0.1 eV, is highest (2.34) at the lower end of that range. Within 1.5 eV of the Fermi level it is lowest (0.48) at −0.75 eV.", "The rest of the states lies in shells that aren't named, such as most elements' outer s, or in no orbital, as between the atoms. At the Fermi level it is so large that the named shells are a poor description. Most metals' empty p shells aren't projected on, so their neighbours' counts and shares take in part of that weight.", "The remaining notes are on the crystal's structure and ground state.", "The magnetic order is undecided, since the lowest states are too close to rank with confidence. DFT often gives a metal weak moments that the real one lacks, so this one's may not be real."]}, "run_times": {"this_property": ["Our DFT code, r²SCAN single point with density of states, 2 runs (24 atoms, 90 k-points, 495-point k-mesh for the density of states, spin-polarised): 6.0 to 7.7 min each on 16 vCPUs (AMD EPYC).", "Of these, the runs added for the analysis of the shells (methods run: r²SCAN) used 95 vCPU-minutes.", "Of these, the runs added for the analysis of the Fermi level (methods run: r²SCAN) used 2.0 vCPU-hours.", "A calculation may also rest on runs that weren't added for it."]}}